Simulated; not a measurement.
{"reaction": "Si(CH3)3(OCH3) + SiF(OSiH3)3 → SiF(CH3)3 + Si(OCH3)(OSiH3)3", "site": "SiF(OSiH3)3 stands for a fluoride. The surface is silica.", "what": "Exchange. It breaks Si–O and Si–F, and makes Si–F and Si–O.", "about": "In area-selective deposition, unwanted growth often starts at a few sites or flaws of the surface that should stay bare. This is one first reaction at such a site, of a precursor, a fragment of one, an inhibitor, a co-reactant or a by-product. The second reactant is a small molecule that stands for one site of a surface, and its other groups only cap the bonds that would go on into the solid. It's free in the gas, so it lacks the solid's stiffness, crowding and neighbouring sites, and a cap that bends round and binds can set a value or a trend. Each molecule is taken as a monomer, though some dimerise, as many of Al's do. The entropies and rates are those of two free molecules, so they don't give a chance of sticking to a surface. The reaction was listed by rule, so the same pair may react faster in another way, and its molecules may never have been made. A complex may be held by a cap, and needn't be the lowest. Formulas show which atoms were joined at the start, and no multiple bonds.", "method": {"program": "PySCF 2.15.1, in Gaussian basis sets with density fitting. Elements beyond Kr have scalar-relativistic core potentials, and lighter ones no relativity.", "search": "The learned potential OrbMol-v2 searched each molecule's shapes, conformers and spins. It sought the path from random guesses with the bonds half made, and by drawing the free molecules together, and followed each saddle down on both sides. Isomers of one complex are taken to interconvert freely.", "structures": "The lowest few forms of each molecule and the lowest path's saddles were relaxed in ωB97X-D3(BJ), in def2-TZVP with def2-SVP on C and H. So were that path's intermediates, and the reactants' complex and the deepest one where the potential binds them by over 34 kJ/mol, in one whole spin. That functional also gave the harmonic vibrations (by finite differences), the dipoles, the Mayer bond orders and the Hirshfeld charges, whose free atoms are spherical, spin-restricted Hartree–Fock ones.", "energies": "Single points on those structures in def2-TZVPD, with no counterpoise correction. ωB97M-V is the main method, and each molecule has the spin that is lowest in it. Open shells are unrestricted, and so is a singlet saddle, pair's complex or molecule with a partly filled d shell, where ωB97X-D3(BJ) finds that lower. Those states were tested for stability only in that functional, from which the others start. The d⁰ molecules of Cr, Ru and Os were tested too, unless a doubt says otherwise, but are taken as open shells only where all four functionals prefer that by 8 kJ/mol or more, since exact exchange favours it. Other singlet molecules are restricted and untested. r²SCAN has no exact exchange, and usually puts barriers too low. Spin–orbit coupling is left out, but for the levels of free O, OH and halogen atoms, which are from separate first-order PBE0 runs in our DFT code.", "CCSD(T)": "On restricted Hartree–Fock orbitals with a frozen core, in def2-TZVPP, plus MP2's change on going to def2-QZVPP. It isn't extrapolated to a complete basis. Transition metals' outer s and p shells, and the d shells of Ga to Br and In to I, are correlated in these valence bases with no counterpoise correction, which overbinds their saddles and complexes (by up to 26 kJ/mol, or 39%, in a few tests in MP2).", "thermal_terms": "Ideal gases at 1 bar, of rigid rotors with unscaled harmonic vibrations, each in one conformer. The entropy of modes under about 100 cm⁻¹ is damped by Grimme's formula. All the methods share these terms.", "rates": "Transition-state theory from the free reactants over each saddle, with Eckart's tunnelling. That is in series with their meeting, as hard spheres 5 Å across, and with the products' parting, by detailed balance with such a meeting (or for a single product, with its falling apart at kT/h). They're forward rates, in the limit of high pressure, with any complex in a steady state. An error of 10 kJ/mol changes one eightfold at 300 °C. The shared entropies' error can be tenfold too, and isn't in the spread."}, "known_errors": ["Against measurements on small molecules, ωB97M-V missed three of our five marks. Its reaction enthalpies are off by 7 kJ/mol on average (8%) in 27 cases with no transition metal, which passed, and by 20 (24%) in 14 with one, which missed. Its 16 rates of abstraction are off threefold on average, which passed. Its 12 other rates are off twentyfold, and their changes between like cases by 106%, which missed. The worst are its only two of transition metals: Ti(NMe2)4 with NH3 is ten million times too slow, for no known reason, and Fe(CO)4 with H2, which changes spin, 20,000 times too fast. Its 20 activation energies are off by 7 kJ/mol (42%), which missed. In that order CCSD(T), which lacks that Ti case, is off by 6%, 16%, elevenfold, eightfold and 21%. Four more cases have no calculated rate. Nearly all the rates are of silanes and germanes, and none is of Mo, W, Ru, Rh or Ir, nor of an exchange between centres, a silylation, an addition to an oxo or a transfer of O.", "In 47 random cases with a rate, most of them small, a separate search from other random starts gave one over ten times higher in 1 (2%), by 300,000 times, and over ten times lower in 2.", "DFT refines only the potential's lowest saddle for a stage, unless that fails. ", "No site's model was checked against a measurement on a surface. So a small difference between two sites may be chance."], "molecules": {"Si(CH3)3(OCH3)": {"spin": "singlet", "reacting_bonds": ["Si–O 1.66 Å, order 1.12"], "charges_e": ["Si +0.43"], "dipole_D": 1.14, "symmetry_number": 1}, "SiF(OSiH3)3": {"spin": "singlet", "reacting_bonds": ["Si–F 1.58 Å, order 1.22"], "charges_e": ["Si +0.63"], "dipole_D": 2.32, "symmetry_number": 3}, "SiF(CH3)3": {"spin": "singlet", "reacting_bonds": ["Si–F 1.62 Å, order 1.07"], "charges_e": ["Si +0.45"], "dipole_D": 1.9, "symmetry_number": 3}, "Si(OCH3)(OSiH3)3": {"spin": "singlet", "reacting_bonds": ["Si–O 1.62 Å, order 1.24"], "charges_e": ["Si +0.60"], "dipole_D": 1.13, "symmetry_number": 1}}, "reaction_enthalpy_at_298_K_kJ_mol": {"ωB97M-V": -12.9, "PW6B95-D3(BJ)": -11.7, "PBE0-D3(BJ)": -12.1, "r²SCAN-D4": -13.3, "CCSD(T)": -11.4, "range": "1.9 kJ/mol, 15% of their mean size", "signs": "agree"}, "of_which_zero_point_kJ_mol": -0.5, "reaction_entropy_at_298_K_J_mol_K": 5.2, "ωB97M-V_reaction_free_energy_at_1_bar_kJ_mol": {"100 °C": -14.6, "200 °C": -14.7, "300 °C": -14.7, "400 °C": -14.6}, "paths": [{"whole_spin": "singlet", "tries": 224, "path": "The lowest found. A lower one may exist.", "stages": [{"saddle_between": "the reactants' complex and the products' complex, by descents on the potential, whose saddle is like this one", "imaginary_mode_cm-1": "135i", "enthalpy_over_the_free_reactants_at_298_K_kJ_mol": {"ωB97M-V": 81.6, "PW6B95-D3(BJ)": 82.2, "PBE0-D3(BJ)": 92.4, "r²SCAN-D4": 88.7, "range": "10.8 kJ/mol, 13% of their mean size", "signs": "agree"}, "of_which_zero_point_kJ_mol": 9.6, "entropy_at_298_K_J_mol_K": -225.2, "parting": ["Si–O 2.02 Å, order 0.44", "Si–F 2.16 Å, order 0.27"], "forming": ["Si–F 1.80 Å, order 0.63", "Si–O 1.71 Å, order 0.87"], "charge_on_the_first_reactants_atoms_e": 0.13, "structure_Å": "C 0.00 0.00 0.00; H -0.50 -0.61 0.76; H -0.09 1.06 0.26; H -0.44 -0.18 -0.98; O 1.40 -0.35 -0.06; Si 2.18 -1.93 -1.06; C 2.88 -1.96 -2.81; H 2.50 -2.83 -3.36; H 3.97 -1.96 -2.82; H 2.54 -1.06 -3.35; C 2.74 -3.23 0.15; H 2.48 -2.92 1.18; H 3.82 -3.38 0.11; H 2.23 -4.19 -0.04; C 0.41 -2.50 -1.46; H 0.55 -3.50 -1.90; H -0.25 -2.63 -0.58; H -0.12 -1.90 -2.21; F 3.51 -0.81 -0.59; Si 2.57 0.55 0.79; O 1.57 1.40 1.79; Si 1.81 1.85 3.35; H 0.81 2.91 3.66; H 3.18 2.39 3.55; H 1.59 0.70 4.27; O 3.29 1.69 -0.10; Si 4.07 1.82 -1.54; H 5.37 1.11 -1.54; H 3.20 1.29 -2.63; H 4.30 3.26 -1.78; O 3.49 -0.24 1.87; Si 5.08 -0.68 1.94; H 5.89 0.11 0.99; H 5.23 -2.13 1.66; H 5.54 -0.42 3.33"}], "lowest_complexes_found": [{"what": "the reactants' complex", "enthalpy_over_the_free_reactants_at_298_K_kJ_mol": {"ωB97M-V": -32.3, "PW6B95-D3(BJ)": -34.4, "PBE0-D3(BJ)": -27.8, "r²SCAN-D4": -29.9, "range": "6.6 kJ/mol, 21% of their mean size", "signs": "agree"}, "entropy_at_298_K_J_mol_K": -192.0, "parting": ["Si–O 1.67 Å, order 1.02", "Si–F 1.59 Å, order 1.13"], "forming": ["Si–F 3.47 Å, order 0.00", "Si–O 3.16 Å, order 0.00"], "charge_on_the_first_reactants_atoms_e": 0.07}]}], "rates": {"°C": [100, 200, 300, 400], "log10_rate_constant_cm3_per_molecule_and_s": {"ωB97M-V": [-29.6, -26.9, -25.2, -23.9], "PW6B95-D3(BJ)": [-29.7, -27.0, -25.2, -24.0], "PBE0-D3(BJ)": [-31.1, -28.1, -26.2, -24.8], "r²SCAN-D4": [-30.6, -27.7, -25.8, -24.5], "range": [1.5, 1.2, 1.0, 0.9]}, "ωB97M-V_log10_chance_per_collision": [-20.0, -17.4, -15.7, -14.5], "ωB97M-V_limited_at_300_°C_by": "a saddle", "ωB97M-V_tunnelling_factor_at_the_highest_saddle": [1.0, 1.0, 1.0, 1.0]}, "run_times": ["search over shapes, conformers and spins, with the learned potential OrbMol-v2, 4 runs (14 to 21 atoms): 20 to 102 s each on 4 vCPUs (AMD EPYC, Intel Xeon).", "ωB97X-D3(BJ) relaxations and vibrations, and single points in four functionals, in PySCF, 2 runs (14 to 18 atoms): 220 to 464 s each on 8 vCPUs (AMD EPYC, Intel Xeon).", "ωB97X-D3(BJ) relaxations and vibrations, and single points in four functionals, in PySCF, 2 runs (17 to 21 atoms): 857 to 1,387 s each on 16 vCPUs (AMD EPYC).", "search for a reaction's path, with the learned potential OrbMol-v2, 2 runs (35 atoms): 1,212 to 2,474 s each on 16 vCPUs (AMD EPYC, Intel Xeon).", "ωB97X-D3(BJ) saddle search and vibrations, and single points in four functionals, in PySCF (35 atoms): 5,106 s on 32 vCPUs (Intel Xeon).", "ωB97X-D3(BJ) relaxation of a complex, its vibrations, and single points in four functionals, in PySCF (35 atoms): 5,774 s on 32 vCPUs (AMD EPYC).", "CCSD(T) in a triple-zeta basis, and MP2 in that and a quadruple-zeta one, in PySCF (18 atoms): 2,697 s on 16 vCPUs (AMD EPYC).", "CCSD(T) in a triple-zeta basis, and MP2 in that and a quadruple-zeta one, in PySCF, 2 runs (17 to 21 atoms): 2,596 to 4,379 s each on 32 vCPUs (AMD EPYC).", "CCSD(T) in a triple-zeta basis, and MP2 in that and a quadruple-zeta one, in PySCF (14 atoms): 721 s on 8 vCPUs (AMD EPYC)."]}